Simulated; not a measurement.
{"property": "how strain changes a point defect's energies", "host": "silicon", "formula": "Si", "defect": "Au on a site of Si paired with Ga on a site of Si", "symbol": "Au_Si–Ga_Si", "method": "Plane-wave PAW DFT, in a supercell of 256 sites with one k-point away from Γ, Gaussian smearing of 0.01 eV and no symmetry, at 0 K and without vibrations, dispersion or spin–orbit coupling. Each charge starts from its own lowest site, structure and spin, which a search of many sites, rebonded shapes and random moves had found in r²SCAN and HSE06, without strain and with an older build. Other low shapes or spins were tried again here, and any that came lower was taken. HSE06 relaxed the atoms to 0.005 eV/Å without strain, and to 0.01 at each strain of the series. DD-r²SCAN and r²SCAN each moved the atoms again, without strain. Each method has its own lattice and elastic constants, and its cutoff's middle is 390 eV in HSE06, 450 eV in DD-r²SCAN and 450 eV in r²SCAN. DD-r²SCAN is a dielectric-dependent global hybrid on r²SCAN, whose 8.5% of exact exchange is the inverse of r²SCAN's optical permittivity. G₀W₀ gives only the slope of the host's gap, on r²SCAN's orbitals and lattice and among 6×6×6 k-points, and warned that its gap or screening isn't converged. Each relaxed cell was searched for lower electronic states, with an open shell's net spin held. A strained one starts from the unstrained structure and magnetic order, so another form may come lower under strain. Dipoles come from the stress less the perfect supercell's, averaged over the defect's own symmetry. Charged formation energies have Kumagai and Oba's correction, with r²SCAN's static permittivity and its slope in the strain. Their dipoles take the band edge's own slope, in place of the program's estimated offset.", "known_error": "Against measurements, and as a share of their mean size, HSE06 missed the volumes of 12 dopants in Si, Ge, GaAs and diamond by 20% on average, the pressure shifts of 16 levels in Si, Ge, GaAs and InP by 19%, and the traceless dipoles of 6 defects in Si and diamond by 26%, with every clear sign right. Most of those levels' shifts are largely the band's own. No other host was checked, and so no oxide or nitride.", "definitions": "Strain and stress are positive in tension. The conventional cell's a lies along x and its b in the plane of x and y, and tensors are listed as xx, yy, zz, yz, xz and xy. The elastic dipole is minus the formation energy's slope in the strain, with the atoms' chemical potentials fixed. The relaxation volume is that energy's slope in the pressure, where 1 Å³ is 6.24 meV/GPa. It's the crystal's change of volume at a fixed number of sites. An atom's listed neighbours are only its nearest, and may leave out bonds that are over about a tenth longer. A charged defect's values depend on where its electrons go, and have the Fermi level tied to the valence band's top unless they name the conduction band. Where a strain splits either edge, dipoles and slopes take its mean, while the series takes the highest valence state and the lowest conduction one. Under biaxial strain the crystal is a film on the named plane with a free face, and under uniaxial stress a bar along the named direction with free sides, both by linear elasticity. Planes or directions that are alike in HSE06 are listed apart where another method tells them apart. They may be alike only by chance. Otherwise that method's state has less symmetry, or a slight distortion was averaged away in HSE06, and then which of them is singled out is arbitrary. Slopes are for the printed orientation under each equivalent plane or direction. The series takes at each sign the one that lowers the energy most, as if the defect could turn. Each charge is oriented and turned by itself, so the difference of two charges' printed slopes needn't be a level's.", "notes": ["At the charge 0: Another spin lay close in the search, so the spin is uncertain.", "By the search it can also take the charge -2, at which it wasn't strained."], "host_crystal": {"space_group": "Fd-3m", "a_b_c_Å": {"HSE06": [5.439, 5.439, 5.439], "DD-r²SCAN": [5.438, 5.438, 5.438], "r²SCAN": [5.444, 5.444, 5.444]}, "volume_per_atom_Å3": {"HSE06": 20.11, "DD-r²SCAN": 20.1, "r²SCAN": 20.17}, "bulk_modulus_GPa": {"HSE06": 98, "DD-r²SCAN": 99, "r²SCAN": 97}, "elastic_constants_in_HSE06_GPa": {"C11": 169, "C12": 63, "C44": 81}, "band_gap_eV": {"HSE06": 1.14, "DD-r²SCAN": 1.13, "r²SCAN": 0.77}, "gap_under_pressure_meV_per_GPa": {"HSE06": -17.8, "DD-r²SCAN": -17.0, "r²SCAN": -17.7, "G₀W₀": -15.4}, "dipole_to_add_per_unit_charge_for_the_conduction_band_in_HSE06_eV": [-1.7, -1.7, -1.7, 0.0, 0.0, 0.0]}, "states": [{"charge": 1, "net_spin_μB": 1, "structure_in_HSE06": {"point_group_within_0.04_Å": "m", "in_words": "One Au has 3 Si at 2.42 to 2.44 Å and 1 Ga at 2.65 Å, and lies 0.15 Å from a site of Si, which in the perfect crystal has 4 neighbours at a mean 2.35 Å. One Ga has 3 Si at 2.38 to 2.40 Å and 1 Au at 2.65 Å, and lies 0.17 Å from a site of Si, which in the perfect crystal has 4 neighbours at a mean 2.35 Å. The largest moments, in μB, are 0.18 on Au and 0.18 on Si.", "nearest_atoms_Å": ["Au 0.78 0.78 0.73", "Ga -0.78 -0.78 -0.73", "Si -2.07 -2.07 0.81", "Si -2.06 0.77 -2.04", "Si 0.77 -2.06 -2.04", "Si 2.12 2.11 -0.79", "Si 2.03 -0.75 2.17", "Si -0.75 2.03 2.17"]}, "Bader_charges_and_volumes_in_HSE06": "Au -0.96 e and 29.3 Å³; Ga +0.33 e and 18.9 Å³", "elastic_dipole_eV": {"HSE06": [3.3, 3.3, 6.5, -3.3, -3.3, 1.2], "DD-r²SCAN": [5.0, 1.7, 5.0, -0.4, -4.8, -0.4], "r²SCAN": [4.8, 1.6, 4.8, -0.4, -4.8, -0.4]}, "relaxation_volume_Å3": {"HSE06": 7.1, "DD-r²SCAN": 6.3, "r²SCAN": 6.2}, "relaxation_volume_with_the_Fermi_level_at_the_conduction_band_Å3": {"HSE06": 4.3, "DD-r²SCAN": 3.5, "r²SCAN": 3.3}, "slopes_of_the_formation_energy": {"meV_per_%_of_biaxial_strain": {"(0 0 1)": {"HSE06": -17, "DD-r²SCAN": -30, "r²SCAN": -29}, "(0 1 0)": {"HSE06": -74, "DD-r²SCAN": -87, "r²SCAN": -84}, "(1 0 0)": {"HSE06": -74, "DD-r²SCAN": -30, "r²SCAN": -29}}, "meV_per_%_of_strain_under_uniaxial_stress": {"[1 1 0]": {"HSE06": -21, "DD-r²SCAN": -10, "r²SCAN": -9}, "[1 -1 0]": {"HSE06": 5, "DD-r²SCAN": -18, "r²SCAN": -18}, "[1 0 -1]": {"HSE06": -70, "DD-r²SCAN": -92, "r²SCAN": -90}, "[0 1 1]": {"HSE06": 1, "DD-r²SCAN": -10, "r²SCAN": -9}, "[1 0 1]": {"HSE06": 1, "DD-r²SCAN": 11, "r²SCAN": 11}, "[0 1 -1]": {"HSE06": -70, "DD-r²SCAN": -18, "r²SCAN": -18}}}}, {"charge": 0, "net_spin_μB": 2, "structure_in_HSE06": {"point_group_within_0.04_Å": "3m", "in_words": "One Ga has 3 Si at 2.39 Å and 1 Au at 2.67 Å, and lies on a site of Si, which in the perfect crystal has 4 neighbours at a mean 2.35 Å. One Au has 3 Si at 2.42 Å and 1 Ga at 2.67 Å, and lies 0.18 Å from a site of Si, which in the perfect crystal has 4 neighbours at a mean 2.35 Å. The largest moments, in μB, are 0.38 on Au, 0.21 on Si, 0.21 on Si and 0.21 on Si.", "nearest_atoms_Å": ["Ga -0.77 0.77 0.77", "Au 0.77 -0.77 -0.77", "Si -2.07 -0.76 2.07", "Si -2.07 2.07 -0.76", "Si 0.76 2.07 2.07", "Si 2.07 0.80 -2.07", "Si 2.07 -2.07 0.80", "Si -0.80 -2.07 -2.07"]}, "Bader_charges_and_volumes_in_HSE06": "Ga +0.36 e and 18.6 Å³; Au -1.00 e and 29.2 Å³", "elastic_dipole_eV": {"HSE06": [4.6, 4.6, 4.6, -3.1, 3.1, 3.1], "DD-r²SCAN": [4.1, 4.1, 4.1, -3.1, 3.1, 3.1], "r²SCAN": [3.9, 3.9, 3.9, -3.1, 3.1, 3.1]}, "relaxation_volume_Å3": {"HSE06": 7.5, "DD-r²SCAN": 6.6, "r²SCAN": 6.4}, "slopes_of_the_formation_energy": {"meV_per_%_of_biaxial_strain": {"(0 0 1), (0 1 0), (1 0 0)": {"HSE06": -58, "DD-r²SCAN": -51, "r²SCAN": -49}}, "meV_per_%_of_strain_under_uniaxial_stress": {"[1 1 0], [1 0 1], [0 1 -1]": {"HSE06": -59, "DD-r²SCAN": -57, "r²SCAN": -56}, "[1 -1 0], [1 0 -1], [0 1 1]": {"HSE06": 6, "DD-r²SCAN": 9, "r²SCAN": 10}}}}, {"charge": -1, "net_spin_μB": 1, "structure_in_HSE06": {"point_group_within_0.04_Å": "m", "in_words": "One Ga has 3 Si at 2.39 Å and 1 Au at 2.66 Å, and lies on a site of Si, which in the perfect crystal has 4 neighbours at a mean 2.35 Å. One Au has 3 Si at 2.36 to 2.42 Å and 1 Ga at 2.66 Å, and lies 0.26 Å from a site of Si, which in the perfect crystal has 4 neighbours at a mean 2.35 Å. The largest moments, in μB, are 0.21 on Si and 0.20 on Au.", "nearest_atoms_Å": ["Au -0.74 0.74 0.81", "Ga 0.74 -0.74 -0.81", "Si 0.85 2.10 1.90", "Si -2.10 -0.85 1.90", "Si -0.74 -2.07 -2.13", "Si 2.07 0.74 -2.13", "Si 2.07 -2.07 0.67", "Si -2.01 2.01 -0.82"]}, "Bader_charges_and_volumes_in_HSE06": "Ga +0.42 e and 18.2 Å³; Au -1.10 e and 29.0 Å³", "elastic_dipole_eV": {"HSE06": [5.5, 5.5, 1.5, -2.8, 2.8, 7.2], "DD-r²SCAN": [5.2, 5.2, 1.0, -2.9, 2.9, 7.1], "r²SCAN": [5.0, 5.0, 0.9, -2.8, 2.8, 7.0]}, "relaxation_volume_Å3": {"HSE06": 6.9, "DD-r²SCAN": 6.1, "r²SCAN": 6.0}, "relaxation_volume_with_the_Fermi_level_at_the_conduction_band_Å3": {"HSE06": 9.7, "DD-r²SCAN": 8.8, "r²SCAN": 8.8}, "slopes_of_the_formation_energy": {"meV_per_%_of_biaxial_strain": {"(0 0 1)": {"HSE06": -99, "DD-r²SCAN": -96, "r²SCAN": -93}, "(0 1 0), (1 0 0)": {"HSE06": -30, "DD-r²SCAN": -24, "r²SCAN": -22}}, "meV_per_%_of_strain_under_uniaxial_stress": {"[1 1 0]": {"HSE06": -123, "DD-r²SCAN": -121, "r²SCAN": -118}, "[1 -1 0]": {"HSE06": 30, "DD-r²SCAN": 31, "r²SCAN": 31}, "[1 0 -1], [0 1 1]": {"HSE06": 16, "DD-r²SCAN": 19, "r²SCAN": 20}, "[1 0 1], [0 1 -1]": {"HSE06": -43, "DD-r²SCAN": -42, "r²SCAN": -41}}}}], "levels": [{"transition": "(+1/0)", "above_the_valence_band_eV": {"HSE06": 0.21, "DD-r²SCAN": 0.2, "r²SCAN": 0.09}, "growth_of_its_distance_from_the_valence_band_meV_per_GPa": {"HSE06": 2, "DD-r²SCAN": 2, "r²SCAN": 1}, "growth_of_its_distance_from_the_conduction_band_meV_per_GPa": {"HSE06": -20, "DD-r²SCAN": -19, "r²SCAN": -19}}, {"transition": "(0/-1)", "above_the_valence_band_eV": {"HSE06": 0.67, "DD-r²SCAN": 0.68, "r²SCAN": 0.51}, "growth_of_its_distance_from_the_valence_band_meV_per_GPa": {"HSE06": -4, "DD-r²SCAN": -3, "r²SCAN": -3}, "growth_of_its_distance_from_the_conduction_band_meV_per_GPa": {"HSE06": -14, "DD-r²SCAN": -14, "r²SCAN": -15}}], "agreement_of_the_methods": "Each of the defect's volumes and slopes has 3 methods. Of the 25 that aren't close to zero, they differ on the sign of 2 (the uniaxial slope for the charge +1 on [1 -1 0] and the uniaxial slope for the charge +1 on [0 1 1]), and their range is a median 15% of the largest size.", "series_in_HSE06": {"hydrostatic_pressure": {"volume_change_%": [-1.5, 0.0, 1.5], "pressure_GPa": [1.52, 0.0, -1.42], "band_gap_eV": [1.109, 1.136, 1.162], "charge_+1": {"change_in_formation_energy_meV": [66, 0, -66], "the_same_at_the_conduction_band_meV": [38, 0, -40], "mean_distance_from_Au_to_its_3_nearest_Si_Å": [2.423, 2.434, 2.446], "mean_distance_from_Ga_to_its_3_nearest_Si_Å": [2.38, 2.39, 2.402]}, "charge_0": {"change_in_formation_energy_meV": [68, 0, -69], "mean_distance_from_Ga_to_its_3_nearest_Si_Å": [2.375, 2.386, 2.397], "mean_distance_from_Au_to_its_3_nearest_Si_Å": [2.404, 2.415, 2.426]}, "charge_-1": {"change_in_formation_energy_meV": [62, 0, -64], "mean_distance_from_Ga_to_its_3_nearest_Si_Å": [2.378, 2.389, 2.399], "mean_distance_from_Au_to_its_3_nearest_Si_Å": [2.372, 2.381, 2.391]}, "(+1/0)_above_the_valence_band_eV": [0.212, 0.209, 0.206], "(0/-1)_above_the_valence_band_eV": [0.668, 0.675, 0.68]}, "biaxial_strain_on_(0 0 1)_unless_another_is_named": {"strain_%": [-2.0, -1.0, 0.0, 1.0, 2.0], "stress_GPa": [-3.92, -1.9, 0.0, 1.8, 3.49], "volume_change_per_unit_strain": 1.26, "band_gap_eV": [0.89, 1.015, 1.136, 0.965, 0.799], "rise_of_the_valence_top_beyond_its_mean_slope_meV": [97, 46, 0, 86, 169], "what_spin–orbit_coupling_would_add_to_that_rise_meV": [0, 0, 0, -14, -16], "charge_+1": {"plane": ["(0 0 1)", "(0 0 1)", null, "(0 1 0)", "(0 1 0)"], "change_in_formation_energy_meV": [64, 47, 0, -17, -49], "the_same_at_the_conduction_band_meV": [-182, -74, 0, -188, -386], "mean_distance_from_Au_to_its_3_nearest_Si_Å": [2.414, 2.424, 2.434, 2.444, 2.452], "mean_distance_from_Ga_to_its_3_nearest_Si_Å": [2.371, 2.38, 2.39, 2.399, 2.408]}, "charge_0": {"change_in_formation_energy_meV": [66, 46, 0, -69, -158], "mean_distance_from_Ga_to_its_3_nearest_Si_Å": [2.369, 2.377, 2.386, 2.396, 2.406], "mean_distance_from_Au_to_its_3_nearest_Si_Å": [2.398, 2.406, 2.415, 2.424, 2.434]}, "charge_-1": {"plane": ["(0 1 0)", "(0 1 0)", null, "(0 0 1)", "(0 0 1)"], "change_in_formation_energy_meV": [-158, -51, 0, -195, -403], "mean_distance_from_Ga_to_its_3_nearest_Si_Å": [2.371, 2.379, 2.389, 2.397, 2.407], "mean_distance_from_Au_to_its_3_nearest_Si_Å": [2.366, 2.373, 2.381, 2.39, 2.399]}, "(+1/0)_above_the_valence_band_eV": [0.211, 0.208, 0.209, 0.157, 0.1], "(0/-1)_above_the_valence_band_eV": [0.451, 0.578, 0.675, 0.549, 0.429]}, "uniaxial_stress_along_[1 1 0]_unless_another_is_named": {"strain_%": [-1.0, 0.0, 1.0], "stress_GPa": [-1.76, 0.0, 1.7], "volume_change_per_unit_strain": 0.59, "band_gap_eV": [1.027, 1.136, 1.048], "rise_of_the_valence_top_beyond_its_mean_slope_meV": [74, 0, 40], "what_spin–orbit_coupling_would_add_to_that_rise_meV": [-13, 0, -5], "charge_+1": {"direction": ["[1 -1 0]", null, "[1 0 -1]"], "change_in_formation_energy_meV": [64, 0, -59], "the_same_at_the_conduction_band_meV": [-46, 0, -147], "mean_distance_from_Au_to_its_3_nearest_Si_Å": [2.427, 2.434, 2.44], "mean_distance_from_Ga_to_its_3_nearest_Si_Å": [2.383, 2.39, 2.397]}, "charge_0": {"direction": ["[1 -1 0]", null, "[1 1 0]"], "change_in_formation_energy_meV": [-14, 0, -61], "mean_distance_from_Ga_to_its_3_nearest_Si_Å": [2.384, 2.386, 2.393], "mean_distance_from_Au_to_its_3_nearest_Si_Å": [2.412, 2.415, 2.421]}, "charge_-1": {"direction": ["[1 -1 0]", null, "[1 1 0]"], "change_in_formation_energy_meV": [-114, 0, -161], "mean_distance_from_Ga_to_its_3_nearest_Si_Å": [2.387, 2.389, 2.395], "mean_distance_from_Au_to_its_3_nearest_Si_Å": [2.378, 2.381, 2.386]}, "(+1/0)_above_the_valence_band_eV": [0.131, 0.209, 0.207], "(0/-1)_above_the_valence_band_eV": [0.576, 0.675, 0.575]}}, "run_times": ["HSE06 relaxation and search for lower states of the perfect supercell, in the DFT code (256 atoms): 30 s on one H200.", "HSE06 relaxation and search for lower states, in the DFT code, 4 runs (256 atoms): 55 to 77 s each on one H100.", "HSE06 relaxations and searches for lower states under strain of the perfect supercell, in the DFT code, 3 runs (256 atoms): 59 to 105 s each on one H100.", "HSE06 relaxations and searches for lower states under strain of the perfect supercell, in the DFT code, 3 runs (256 atoms): 56 to 65 s each on one H200.", "HSE06 relaxations and searches for lower states under strain, in the DFT code, 3 runs (256 atoms): 281 to 318 s each on one H100.", "r²SCAN relaxation and search for lower states of the perfect supercell, in the DFT code (256 atoms): 158 s on 16 vCPUs (AMD EPYC).", "r²SCAN relaxation, in the DFT code, 2 runs (256 atoms): 201 to 356 s each on 8 vCPUs (AMD EPYC 9755).", "HSE06 relaxation, in the DFT code, 2 runs (256 atoms): 15 to 21 s each on one H100.", "DD-r²SCAN relaxation and search for lower states of the perfect supercell, in the DFT code (256 atoms): 47 s on one H200.", "DD-r²SCAN relaxation and search for lower states, in the DFT code, 3 runs (256 atoms): 66 to 138 s each on one H100.", "r²SCAN relaxation and search for lower states, in the DFT code, 3 runs (256 atoms): 596 to 1,379 s each on 16 vCPUs (AMD EPYC 9755)."]}